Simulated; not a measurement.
{"formula": "Sr5Rh2Ag", "space_group": "I4/mcm", "property": "orbital make-up of the electronic states", "method": {"name": "r²SCAN, with Löwdin's projections of the states", "program": "our DFT code", "known_error": "In our tests on 61 crystals, our DFT code and VASP agreed within 0.05 eV on a centre and 1 point on a share nine times in ten, but another choice of orbitals often changes a share by 10 to 60% of itself, and typically moves a centre by 0.1 eV, or by 0.3 for an early metal's d and 0.7 for a metal's p."}, "notes": ["Our DFT code projects the states on free atoms' orbitals, made orthogonal by Löwdin's method, and our own script averages over energy, so counts and shares are approximate.", "A shell's centre is the mean energy of the middle 80% of its filled states, over all its element's atoms, and its marks are the means around their 10% and 90% points. Its count includes its share of the bonds, so a formally empty shell has one too.", "Energies are from the Fermi level, and states are counted down to −12 eV. A shell may have gaps between its marks, so its centre is a mean and needn't be a level. Weight in a distant band can pull a mark far out, and the centre too.", "Densities of states are of both spins, and are converged to about 5%, except beside narrow peaks and in dips. Those at the Fermi level are averaged over about 0.1 eV, so beside a steep edge they take in its tail.", "The rest of the states lies in shells that aren't named, such as most elements' outer s, or in no orbital, as between the atoms. Most metals' empty p shells aren't projected on, so their neighbours' counts and shares take in part of that weight.", "The empty d shell of Sr is projected on for the shares, and not for the counts.", "The d shell of Sr is wide enough to take in part of the neighbours' states, so its weight at the Fermi level can be too high."], "structure": {"cell": {"a": 8.158, "c": 15.243}, "sites": [["Sr", "4c", 0, 0, 0], ["Sr", "16l", 0.1698, 0.6698, 0.1326], ["Rh", "8h", 0.384, 0.884, 0], ["Ag", "4a", 0, 0, 0.25]], "relaxed_in": "r²SCAN", "starting_structure": "a guess, made by putting other elements into another crystal's structure, and relaxing or resizing it with learned potentials"}, "values": {"filled_shells": {"Rh 4d": {"electrons_per_atom": 9.0, "centre_eV": -1.58, "lower_mark_eV": -2.3, "upper_mark_eV": -0.7}, "Ag 4d": {"electrons_per_atom": 9.9, "centre_eV": -4.89, "lower_mark_eV": -4.9, "upper_mark_eV": -4.9}}, "states_at_the_fermi_level_per_eV_per_atom": 0.66, "mean_states_per_eV_per_atom_in_ranges_from_the_fermi_level": {"−1.5 to 0 eV": 1.1, "−0.3 to 0 eV": 0.53, "0 to 0.3 eV": 0.59, "0 to 1.5 eV": 0.73}, "shares_at_the_fermi_level_percent": {"Sr 4d": 53, "Rh 4d": 20, "the rest": 27}, "states_at_the_fermi_level_per_eV_per_atom_of_its_element": {"Sr 4d": 0.56, "Rh 4d": 0.54, "Ag 4d": 0.018}}, "ground_state": {"method": "r²SCAN", "program": "our DFT code", "energy_above_hull_meV_per_atom": 0, "magnetic_order": "none"}, "notes_on_the_results": {"notes": ["Within 1.5 eV of the Fermi level the density of states, per eV and atom and averaged over about 0.1 eV, is highest (2.38) at −1.40 eV. It stays above half of that from −1.98 to −1.27 eV, which reaches beyond those 1.5 eV. Within 1.5 eV of the Fermi level it is lowest (0.41) at −0.30 eV."]}, "run_times": {"this_property": ["Our DFT code, r²SCAN single point with density of states, 2 runs (16 atoms, 5×5×5 k-mesh, 9×9×9 k-mesh for the density of states): 60 to 82 s each on 16 vCPUs (Intel Xeon).", "Of these, the runs added for the analysis of the shells (methods run: r²SCAN) used 22 vCPU-minutes.", "Of these, the runs added for the analysis of the Fermi level (methods run: r²SCAN) used 16 vCPU-minutes.", "A calculation may also rest on runs that weren't added for it."]}}